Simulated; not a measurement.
{"subject": "Diffusion of C along the coherent interface of Ir(111) with Ru(0001)", "series": ["Solutes and the host's own atoms diffusing along the coherent interface of Ir(111) with Ru(0001), in which the moving element changes", "Diffusion of C along interfaces of Ir (fcc), in which the liner or cap changes"], "method": "Plane-wave PAW r²SCAN, at a cutoff of 570 eV, with no spin–orbit coupling, zero-point energy, tunnelling or entropy. The periodic cell has 120 sites and one defect, 9.4 Å from its images. Its size is fixed, as are the atoms at its second interface, 13.3 Å away through the Ir and 8.5 Å on the other side. The perfect crystal's cell has 108 sites, and meshes that are about as dense. A learned potential proposed the defect's forms and the hops between them, some of several atoms at once, from 4.5 Å into the Ir, where heights are negative, to 1.0 Å beyond the interface. The guest wasn't tried on the sites of the Ru or inside that, where it may lie lower. An optimiser of ours then relaxed on r²SCAN's forces the forms that might be lowest, and the forms and saddles of the lowest routes, aiming at 0.03 eV/Å, on 6 k-points and with a Gaussian smearing of 0.25 eV. Those runs had no spin. Hops in which atoms pass from site to site in a ring round the cell were left out. Each relaxed hop was traced from end to end, in steps that move no atom by more than about 1 Å, so a short one may have no points but its ends and its top. No frequencies were calculated. Each energy is a single point on 36 k-points, with a search for lower electronic states, extrapolated from a smearing of 0.15 eV. There the program solves a few k-points and interpolates to the rest, and the search's trials take a coarser mesh. The other methods are such single points on r²SCAN's deciding structures, on 36 k-points, scaled to their own volume of Ir: PBEsol (390 eV, lengths × 0.9959) and RPBE (390 eV, lengths × 1.011). Lengths, charges and moments are r²SCAN's. A route is a chain of hops that carries C on without end, at least partly along the named direction, and its migration barrier is its highest point over that defect's lowest form. Each activation energy counts from the lowest state in its own cell, so where the interface binds the mover it can have a higher one than the crystal and still carry more. An activation energy adds the cost of forming that defect from the lowest state of C in the same cell, with the host's atoms taken from or given to the perfect crystal. C was made to travel only as an interstitial.", "known_errors": "In random cases without a gap, a second search, twice as hard and on another potential, changed the easiest direction's value by 0.03 eV on average (2% of the mean value), and by over 0.1 eV in 4 of 32, and the other direction's by 0.02 eV on average (1% of the mean value), and by over 0.1 eV in 3 of 32. In tests, mostly of metals' grain boundaries, a new search in a cell of about twice the area changed the easiest direction's value by 0.15 eV on average (8% of the mean value), and by over 0.1 eV in 7 of 12, and the other direction's by 0.13 eV on average (6% of the mean value), and by over 0.1 eV in 3 of 11. One ordered boundary or interface at 0 K isn't a real one, which is more disordered and has many routes.", "lab_check": "This sort missed its lab check, of activation energies along wires' interfaces. Differences between liners or caps were off by 0.39 eV, or 128% of their measured size. Real liners and caps are often amorphous, and ours are crystals.", "clean_interface": {"method": "r²SCAN", "surface_cells_of_wire_and_partner": [1, 1], "angle_between_their_shortest_lattice_vectors_deg": 0.0, "wire_strain_percent": 0, "partner_principal_strains_percent": [0.5, 0.5], "wire_thickness_A": 13.3, "partner_thickness_A": 8.5, "wire_atoms_in_a_full_layer": 12, "wire_atoms_added_at_the_interface": 0, "wires_outer_layers": [{"atoms": 12, "spacing_from_the_partners_first_layer_A": 2.17}], "pairs_across_the_interface": {"Ir-Ru": {"shortest_A": 2.68, "within_3.44_A": {"pairs_per_nm2": 46.9, "mean_A": 2.68}}}, "work_of_separation_J_m2": 5.48, "work_of_parting_one_layer_within_the_wire_J_m2": 4.76, "found_by": "learned potentials' searches over translations and the number of the wire's atoms, with the lowest forms relaxed in r²SCAN. The orientation and termination were chosen, and the interface was kept sharp."}, "in_the_perfect_crystal": [{"defect": "C on a site", "searched": {"PET-MAD": {"starts": 5, "forms": 1}, "r²SCAN": {"forms": 1}}, "forms": [{"form": "A", "C": {"neighbours_A": {"Ir": [1.99, 1.99, 1.99, 1.99, 2.05]}, "next_atom_beyond_those_A": 3.32, "Voronoi_volume_A3": 11.3, "from_the_nearest_Ir_site_A": 1.87, "Bader_charge_e": -0.59}, "over_the_lowest_form_eV": {"r²SCAN": 0.0}}], "lowest_form_over_the_lowest_state_of_C_here_eV": {"r²SCAN": 0.56, "PBEsol": 0.84, "RPBE": 0.58}}, {"defect": "C as an interstitial", "searched": {"PET-MAD": {"starts": 23, "forms": 2, "paths": 8}, "r²SCAN": {"forms": 2, "paths": 1}}, "forms": [{"form": "A", "C": {"neighbours_A": {"Ir": [2.03, 2.03, 2.03, 2.03, 2.03, 2.03]}, "next_atom_beyond_those_A": 3.37, "Voronoi_volume_A3": 8.4, "Bader_charge_e": -0.67}, "over_the_lowest_form_eV": {"r²SCAN": 0.0}}, {"form": "B", "C": {"neighbours_A": {"Ir": [1.9, 1.9, 1.9, 1.9]}, "next_atom_beyond_those_A": 3.2, "Voronoi_volume_A3": 10.2, "Bader_charge_e": -0.52}, "over_the_lowest_form_eV": {"r²SCAN": 0.63}}], "lowest_form_over_the_lowest_state_of_C_here_eV": {"r²SCAN": 0.0, "PBEsol": 0.0, "RPBE": 0.0}, "main_hops": [{"hop": 1, "between_forms": ["A", "B"], "atoms_that_move_A": [["C", 1.66]], "C_at_the_top": {"neighbours_A": {"Ir": [1.85, 1.85, 1.85]}, "next_atom_beyond_those_A": 2.44, "Voronoi_volume_A3": 9.5, "Bader_charge_e": -0.49}, "top_over_its_two_ends_eV": {"r²SCAN": [1.55, 0.92]}, "top_over_the_lowest_form_eV": {"r²SCAN": 1.55}}], "lowest_route_in_any_direction": {"hops_in_a_repeat": 2, "repeat_A": 2.72, "highest_hop": 1, "migration_barrier_eV": {"r²SCAN": 1.55, "PBEsol": 1.73, "RPBE": 1.49}}}], "at_the_interface": [{"defect": "C on a site", "searched": {"PET-MAD": {"starts": 10, "forms": 5}, "r²SCAN": {"forms": 4}}, "forms": [{"form": "A", "C": {"height_A": -4.39, "neighbours_A": {"Ir": [1.99, 1.99, 2.0, 2.0, 2.06]}, "next_atom_beyond_those_A": 3.31, "Voronoi_volume_A3": 11.4, "from_the_nearest_Ir_site_A": 1.85, "Bader_charge_e": -0.59}, "over_the_lowest_form_eV": {"r²SCAN": 0.0}}], "lowest_form_over_the_lowest_state_of_C_here_eV": {"r²SCAN": 1.07, "PBEsol": 1.33, "RPBE": 1.04}}, {"defect": "C as an interstitial", "searched": {"PET-MAD": {"starts": 55, "forms": 8, "paths": 46}, "r²SCAN": {"forms": 2, "paths": 1}}, "forms": [{"form": "A", "C": {"height_A": -0.09, "neighbours_A": {"Ir": [2.0, 2.0, 2.0], "Ru": [2.04, 2.04, 2.04]}, "next_atom_beyond_those_A": 3.3, "Voronoi_volume_A3": 8.2, "Bader_charge_e": -0.78}, "over_the_lowest_form_eV": {"r²SCAN": 0.0}}, {"form": "B", "C": {"height_A": 0.46, "neighbours_A": {"Ir": [1.86], "Ru": [1.88, 1.89, 1.89]}, "next_atom_beyond_those_A": 2.77, "Voronoi_volume_A3": 9.7, "Bader_charge_e": -0.61}, "over_the_lowest_form_eV": {"r²SCAN": 0.58}}], "lowest_form_over_the_lowest_state_of_C_here_eV": {"r²SCAN": 0.0, "PBEsol": 0.0, "RPBE": 0.0}, "main_hops": [{"hop": 1, "between_forms": ["A", "B"], "atoms_that_move_A": [["C", 1.67]], "C_at_the_top": {"height_A": 0.25, "neighbours_A": {"Ru": [1.85, 1.85], "Ir": [1.85]}, "next_atom_beyond_those_A": 2.41, "Voronoi_volume_A3": 9.3, "Bader_charge_e": -0.61}, "top_over_its_two_ends_eV": {"r²SCAN": [1.29, 0.72]}, "top_over_the_lowest_form_eV": {"r²SCAN": 1.29}}], "lowest_route_along_[-101]": {"hops_in_a_repeat": 2, "repeat_A": {"[-101]": 1.36, "[1-21]": 2.36}, "highest_hop": 1, "migration_barrier_eV": {"r²SCAN": 1.29, "PBEsol": 1.44, "RPBE": 1.26}}, "lowest_route_along_[1-21]": {"hops_in_a_repeat": 2, "repeat_A": {"[-101]": 1.36, "[1-21]": 2.36}, "highest_hop": 1, "migration_barrier_eV": {"r²SCAN": 1.29, "PBEsol": 1.44, "RPBE": 1.26}}}], "result": {"in the perfect crystal": {"carried_in_r²SCAN_by": "C as an interstitial", "activation_energy_eV": {"r²SCAN": 1.55, "PBEsol": 1.73, "RPBE": 1.49}}, "along [-101]": {"carried_in_r²SCAN_by": "C as an interstitial", "activation_energy_eV": {"r²SCAN": 1.29, "PBEsol": 1.44, "RPBE": 1.26}}, "along [1-21]": {"carried_in_r²SCAN_by": "C as an interstitial", "activation_energy_eV": {"r²SCAN": 1.29, "PBEsol": 1.44, "RPBE": 1.26}}, "segregation_energy_eV_negative_if_bound": {"r²SCAN": -0.5, "PBEsol": -0.47, "RPBE": -0.44}, "easiest_top_over_the_lowest_state_in_the_perfect_crystal_eV": {"r²SCAN": 0.8, "PBEsol": 0.96, "RPBE": 0.82}, "easiest_direction_less_the_perfect_crystal_eV": {"r²SCAN": -0.26, "PBEsol": -0.3, "RPBE": -0.23}, "agreement": "The methods agree on the sign. In r²SCAN, PBEsol and RPBE the activation energy is lower along the interface. They span 0.07 eV, or 23% of the largest.", "with_the_segregation_energy_counted": {"about": "That difference plus the segregation energy is the change in the activation energy of the flux of C, while it's dilute and in equilibrium with the perfect crystal. A strongly bound one soon fills its sites, and then gains less.", "easiest_direction_less_the_perfect_crystal_eV": {"r²SCAN": -0.75, "PBEsol": -0.77, "RPBE": -0.67}, "agreement": "The methods agree on the sign. In r²SCAN, PBEsol and RPBE that flux has a lower activation energy along the interface. They span 0.10 eV, or 13% of the largest."}, "log10_rates": {"about": "The common logarithm of (kT/h) exp(−E/kT), per second, with that activation energy as E. The prefactor is assumed, and entropies and correlation are left out, so it may be off by a few powers of ten.", "at_100_C": {"easiest direction": {"r²SCAN": -4.5, "PBEsol": -6.6, "RPBE": -4.1, "spread": 2.5}, "perfect crystal": {"r²SCAN": -8.0, "PBEsol": -10.5, "RPBE": -7.2, "spread": 3.3}}, "at_400_C": {"easiest direction": {"r²SCAN": 3.5, "PBEsol": 2.4, "RPBE": 3.7, "spread": 1.3}, "perfect crystal": {"r²SCAN": 1.5, "PBEsol": 0.2, "RPBE": 2.0, "spread": 1.8}}}}, "structures": {"of": "C as an interstitial, at the interface, relaxed in r²SCAN", "cell_A": [[8.1561, 4.7089, 0.0], [-8.1561, 4.7089, 0.0], [0.0, 0.0, 21.8295]], "interface_at_z_A": 10.91, "symbols": "Ir Ru Ir Ru Ir Ru Ir Ru Ir Ru Ir Ru Ir Ru Ir Ru Ir Ru Ir Ru Ir Ru Ir Ru Ir Ir Ir Ir Ir Ru Ru Ru Ir Ir Ir Ir Ir Ru Ru Ru Ir Ir Ir Ir Ir Ru Ru Ru Ir Ir Ir Ir Ir Ru Ru Ru Ir Ir Ir Ir Ir Ru Ru Ru Ir Ir Ir Ir Ir Ru Ru Ru Ir Ir Ir Ir Ir Ru Ru Ru Ir Ir Ir Ir Ir Ru Ru Ru Ir Ir Ir Ir Ir Ru Ru Ru Ir Ir Ir Ir Ir Ru Ru Ru Ir Ir Ir Ir Ir Ru Ru Ru Ir Ir Ir Ir Ir Ru Ru Ru C", "lowest_form_A": [[-4.08, 3.92, 20.51], [-1.36, 2.36, 18.34], [-5.44, 6.28, 20.51], [-2.72, 4.71, 18.34], [-0.01, 1.57, 20.51], [2.71, 0.0, 18.34], [-1.36, 3.92, 20.51], [1.35, 2.36, 18.34], [-2.72, 6.28, 20.51], [-0.01, 4.71, 18.34], [1.35, 3.92, 20.51], [4.07, 2.36, 18.34], [-0.01, 6.28, 20.51], [2.71, 4.71, 18.34], [-1.36, 8.63, 20.51], [1.35, 7.06, 18.34], [4.07, 3.92, 20.51], [6.79, 2.36, 18.34], [2.71, 6.28, 20.51], [5.43, 4.71, 18.34], [1.35, 8.63, 20.51], [4.07, 7.06, 18.34], [5.43, 6.28, 20.51], [8.15, 4.71, 18.34], [-2.72, 3.14, 0.92], [-1.36, 2.35, 3.13], [-4.09, 3.93, 5.35], [-2.73, 3.14, 7.56], [-1.37, 2.46, 9.74], [-4.08, 3.91, 12.0], [-1.37, 2.36, 14.13], [-4.09, 3.93, 16.24], [-4.08, 5.49, 0.92], [-2.72, 4.71, 3.13], [-5.44, 6.28, 5.35], [-4.08, 5.49, 7.56], [-2.74, 4.72, 9.82], [-5.46, 6.28, 12.0], [-2.73, 4.71, 14.12], [-5.44, 6.28, 16.24], [1.35, 0.78, 0.92], [2.71, 0.0, 3.13], [-0.0, 1.57, 5.34], [1.36, 0.79, 7.56], [2.73, 0.01, 9.82], [0.06, 1.61, 12.03], [2.71, 0.0, 14.12], [-0.01, 1.57, 16.23], [-0.01, 3.14, 0.92], [1.36, 2.36, 3.14], [-1.37, 3.93, 5.34], [-0.0, 3.14, 7.56], [1.39, 2.38, 9.8], [-1.37, 3.95, 12.01], [1.36, 2.36, 14.15], [-1.37, 3.93, 16.24], [-1.36, 5.49, 0.92], [-0.0, 4.71, 3.13], [-2.73, 6.28, 5.35], [-1.37, 5.49, 7.56], [0.01, 4.72, 9.82], [-2.72, 6.28, 12.0], [-0.01, 4.71, 14.12], [-2.73, 6.28, 16.24], [2.71, 3.14, 0.92], [4.08, 2.36, 3.13], [1.35, 3.93, 5.35], [2.71, 3.14, 7.56], [4.07, 2.34, 9.82], [1.35, 3.91, 12.0], [4.07, 2.35, 14.12], [1.35, 3.93, 16.24], [1.35, 5.49, 0.92], [2.72, 4.71, 3.13], [-0.0, 6.28, 5.35], [1.35, 5.49, 7.56], [2.7, 4.72, 9.82], [-0.02, 6.28, 12.0], [2.71, 4.71, 14.12], [-0.0, 6.28, 16.24], [-0.01, 7.85, 0.92], [1.35, 7.06, 3.13], [-1.37, 8.63, 5.34], [-0.01, 7.84, 7.56], [1.35, 7.05, 9.82], [-1.37, 8.55, 12.04], [1.35, 7.06, 14.12], [-1.37, 8.63, 16.23], [5.43, 3.14, 0.92], [6.79, 2.35, 3.14], [4.07, 3.92, 5.34], [5.43, 3.13, 7.56], [6.79, 2.31, 9.8], [4.05, 3.91, 12.01], [6.79, 2.34, 14.15], [4.07, 3.92, 16.24], [4.07, 5.49, 0.92], [5.43, 4.71, 3.13], [2.71, 6.28, 5.35], [4.07, 5.5, 7.56], [5.34, 4.66, 9.74], [2.72, 6.28, 12.0], [5.42, 4.7, 14.13], [2.71, 6.28, 16.24], [2.71, 7.85, 0.92], [4.07, 7.06, 3.14], [1.35, 8.63, 5.34], [2.71, 7.85, 7.56], [4.03, 7.08, 9.8], [1.37, 8.62, 12.01], [4.06, 7.07, 14.15], [1.36, 8.63, 16.24], [6.79, 5.49, 0.92], [8.15, 4.71, 3.13], [5.43, 6.28, 5.34], [6.79, 5.49, 7.52], [8.24, 4.66, 9.74], [5.36, 6.32, 12.04], [8.16, 4.7, 14.13], [5.43, 6.28, 16.23], [6.79, 5.49, 10.83]], "top_of_the_easiest_route_A": [[-4.08, 3.92, 20.51], [-1.36, 2.36, 18.34], [-5.44, 6.28, 20.51], [-2.72, 4.71, 18.34], [-0.01, 1.57, 20.51], [2.71, 0.0, 18.34], [-1.36, 3.92, 20.51], [1.35, 2.36, 18.34], [-2.72, 6.28, 20.51], [-0.01, 4.71, 18.34], [1.35, 3.92, 20.51], [4.07, 2.36, 18.34], [-0.01, 6.28, 20.51], [2.71, 4.71, 18.34], [-1.36, 8.63, 20.51], [1.35, 7.06, 18.34], [4.07, 3.92, 20.51], [6.79, 2.36, 18.34], [2.71, 6.28, 20.51], [5.43, 4.71, 18.34], [1.35, 8.63, 20.51], [4.07, 7.06, 18.34], [5.43, 6.28, 20.51], [8.15, 4.71, 18.34], [-2.72, 3.15, 0.92], [-1.36, 2.37, 3.13], [-4.1, 3.95, 5.32], [-2.77, 3.17, 7.49], [-1.37, 2.52, 9.55], [-4.09, 3.92, 12.0], [-1.37, 2.33, 14.14], [-4.08, 3.94, 16.25], [-4.08, 5.5, 0.92], [-2.72, 4.72, 3.13], [-5.44, 6.3, 5.34], [-4.09, 5.52, 7.55], [-2.74, 4.75, 9.8], [-5.41, 6.28, 11.99], [-2.72, 4.69, 14.1], [-5.43, 6.27, 16.24], [1.35, 0.79, 0.92], [2.71, 0.02, 3.12], [0.0, 1.59, 5.33], [1.35, 0.8, 7.56], [2.72, 0.03, 9.81], [0.2, 1.47, 12.14], [2.72, -0.01, 14.12], [-0.0, 1.56, 16.24], [-0.0, 3.15, 0.92], [1.36, 2.37, 3.13], [-1.37, 3.95, 5.33], [0.04, 3.17, 7.49], [1.38, 2.38, 9.8], [-1.37, 3.89, 11.98], [1.39, 2.38, 14.17], [-1.37, 3.92, 16.23], [-1.36, 5.5, 0.92], [-0.0, 4.72, 3.13], [-2.72, 6.3, 5.34], [-1.36, 5.52, 7.55], [0.01, 4.75, 9.8], [-2.71, 6.27, 11.99], [-0.01, 4.69, 14.1], [-2.72, 6.27, 16.23], [2.71, 3.15, 0.92], [4.08, 2.37, 3.13], [1.36, 3.95, 5.32], [2.72, 3.16, 7.55], [4.08, 2.38, 9.81], [1.36, 3.92, 12.0], [4.08, 2.33, 14.12], [1.35, 3.94, 16.25], [1.35, 5.5, 0.92], [2.72, 4.73, 3.12], [-0.01, 6.3, 5.34], [1.36, 5.52, 7.55], [2.7, 4.74, 9.81], [-0.02, 6.27, 11.99], [2.7, 4.7, 14.12], [-0.01, 6.27, 16.23], [-0.0, 7.86, 0.92], [1.35, 7.08, 3.13], [-1.37, 8.65, 5.34], [-0.01, 7.87, 7.56], [1.34, 7.08, 9.81], [-1.37, 8.64, 12.01], [1.34, 7.04, 14.12], [-1.37, 8.62, 16.25], [5.43, 3.15, 0.92], [6.79, 2.37, 3.13], [4.07, 3.94, 5.34], [5.43, 3.16, 7.56], [6.79, 2.37, 9.81], [4.06, 3.88, 12.0], [6.79, 2.35, 14.11], [4.06, 3.91, 16.25], [4.07, 5.5, 0.92], [5.43, 4.72, 3.13], [2.71, 6.3, 5.34], [4.07, 5.51, 7.56], [5.41, 4.71, 9.79], [2.67, 6.28, 11.99], [5.42, 4.67, 14.16], [2.7, 6.27, 16.24], [2.71, 7.86, 0.92], [4.07, 7.08, 3.12], [1.36, 8.65, 5.34], [2.71, 7.87, 7.55], [4.04, 7.09, 9.8], [1.36, 8.59, 12.0], [4.03, 7.09, 14.17], [1.36, 8.62, 16.24], [6.79, 5.5, 0.92], [8.15, 4.72, 3.13], [5.42, 6.3, 5.33], [6.79, 5.51, 7.52], [8.18, 4.71, 9.79], [5.22, 6.18, 12.14], [8.16, 4.67, 14.16], [5.42, 6.27, 16.24], [6.79, 6.32, 11.17]]}, "run_times": ["search for forms and paths on the learned potential PET-MAD, 12 runs (108 to 121 atoms): 2 to 297 s each on 8 vCPUs (AMD EPYC, AMD EPYC 9755, Intel Xeon).", "search for forms and paths on the learned potential PET-MAD, 2 runs (120 to 121 atoms): 27 to 293 s each on 16 vCPUs (AMD EPYC 9755, Intel Xeon).", "force constants on the learned potential PET-MAD, from which DFT's optimiser starts, 6 runs (120 to 121 atoms): 29 to 109 s each on 8 vCPUs (AMD EPYC, AMD EPYC 9755, Intel Xeon).", "r²SCAN relaxations of forms, paths and saddles in the DFT code, 5 runs (120 to 121 atoms): 15 to 54 s each on one H100.", "r²SCAN relaxations of forms, paths and saddles in the DFT code (120 atoms): 988 s on 16 vCPUs (Intel Xeon 6975P-C).", "r²SCAN single point, with a search for lower electronic states, in the DFT code, 4 runs (120 to 121 atoms): 53 to 58 s each on one H100.", "PBEsol stresses of the perfect crystal, for its lattice, in the DFT code (1 atoms): 5 s on 16 vCPUs (AMD EPYC).", "PBEsol single point, with a search for lower electronic states, in the DFT code, 7 runs (108 to 121 atoms): 20 to 25 s each on one H100.", "RPBE stresses of the perfect crystal, for its lattice, in the DFT code (1 atoms): 5 s on 16 vCPUs (AMD EPYC).", "RPBE single point, with a search for lower electronic states, in the DFT code, 7 runs (108 to 121 atoms): 21 to 28 s each on one H100.", "r²SCAN single point, with a search for lower electronic states, in the DFT code, 2 runs (108 to 120 atoms): 49 to 50 s each on one H200.", "r²SCAN relaxations of forms, paths and saddles in the DFT code, 4 runs (108 to 109 atoms): 224 to 365 s each on 8 vCPUs (AMD EPYC).", "r²SCAN single point, with a search for lower electronic states, in the DFT code, 4 runs (108 to 109 atoms): 472 to 705 s each on 16 vCPUs (AMD EPYC 9755, Intel Xeon 6975P-C).", "PBEsol single point, with a search for lower electronic states, in the DFT code (108 atoms): 110 s on 16 vCPUs (AMD EPYC).", "RPBE single point, with a search for lower electronic states, in the DFT code (108 atoms): 113 s on 16 vCPUs (AMD EPYC)."]}